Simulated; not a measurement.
{"formula": "Rh4SiP", "space_group": "R-3m", "property": "orbital make-up of the electronic states", "method": {"name": "r²SCAN, with Löwdin's projections of the states", "program": "our DFT code", "known_error": "In our tests on 61 crystals, our DFT code and VASP agreed within 0.05 eV on a centre and 1 point on a share nine times in ten, but another choice of orbitals often changes a share by 10 to 60% of itself, and typically moves a centre by 0.1 eV, or by 0.3 for an early metal's d and 0.7 for a metal's p."}, "notes": ["Our DFT code projects the states on free atoms' orbitals, made orthogonal by Löwdin's method, and our own script averages over energy, so counts and shares are approximate.", "A shell's centre is the mean energy of the middle 80% of its filled states, over all its element's atoms, and its marks are the means around their 10% and 90% points. Its count includes its share of the bonds, so a formally empty shell has one too.", "Energies are from the Fermi level, and states are counted down to −12 eV, or −17 for Si 3p and P 3p. A shell may have gaps between its marks, so its centre is a mean and needn't be a level. Weight in a distant band can pull a mark far out, and the centre too.", "Densities of states are of both spins, and are converged to about 5%, except beside narrow peaks and in dips. Those at the Fermi level are averaged over about 0.1 eV, so beside a steep edge they take in its tail.", "The rest of the states lies in shells that aren't named, such as most elements' outer s, or in no orbital, as between the atoms. Most metals' empty p shells aren't projected on, so their neighbours' counts and shares take in part of that weight."], "structure": {"cell": {"a": 3.924, "c": 19.105}, "sites": [["Rh", "6c", 0, 0, 0.127], ["Rh", "6c", 0, 0, 0.3771], ["Si", "3a", 0, 0, 0], ["P", "3b", 0, 0, 0.5]], "relaxed_in": "r²SCAN", "starting_structure": "a guess, made by putting other elements into another crystal's structure, and relaxing or resizing it with learned potentials"}, "values": {"filled_shells": {"Rh 4d": {"electrons_per_atom": 8.3, "centre_eV": -2.74, "lower_mark_eV": -5.4, "upper_mark_eV": -0.8}, "Si 3p": {"electrons_per_atom": 2.6, "centre_eV": -4.27, "lower_mark_eV": -5.8, "upper_mark_eV": -1.8}, "P 3p": {"electrons_per_atom": 3.3, "centre_eV": -5.64, "lower_mark_eV": -6.8, "upper_mark_eV": -2.4}}, "states_at_the_fermi_level_per_eV_per_atom": 0.44, "mean_states_per_eV_per_atom_in_ranges_from_the_fermi_level": {"−1.5 to 0 eV": 1.01, "−0.3 to 0 eV": 0.49, "0 to 0.3 eV": 0.41, "0 to 1.5 eV": 0.27}, "shares_at_the_fermi_level_percent": {"Rh 4d": 71, "P 3p": 8, "Si 3p": 7, "the rest": 14}, "states_at_the_fermi_level_per_eV_per_atom_of_its_element": {"Rh 4d": 0.46, "Si 3p": 0.19, "P 3p": 0.2}}, "ground_state": {"method": "r²SCAN", "program": "our DFT code", "energy_above_hull_meV_per_atom": 0, "magnetic_order": "none"}, "notes_on_the_results": {"notes": ["Within 1.5 eV of the Fermi level the density of states, per eV and atom and averaged over about 0.1 eV, is highest (1.39) at the lower end of that range. Within 1.5 eV of the Fermi level it is lowest (0.16) at +1.20 eV."]}, "run_times": {"this_property": ["Our DFT code, r²SCAN single point with density of states (6 atoms, 11×11×11 k-mesh, 20×20×20 k-mesh for the density of states): 17 s on 16 vCPUs (AMD EPYC)."]}}